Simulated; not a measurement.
{"material": "P6/mmm ThNi₂(0001) on F-43m BAs(111)B", "family": "metals on semiconductors and insulators", "design": {"substrate": "BAs", "film": "ThNi2", "fit": 1}, "method": "One abrupt interface between two stoichiometric slabs in vacuum, at 0 K, with the film strained to the substrate. Each crystal was relaxed beforehand in r²SCAN+rVV10 in VASP. The learned potential PET-MAD ranked its faces and endings, and with D3 chose the arrangement, and but for a ferromagnet set the film's thinning and inner displacements and each slab's far face, which DFT holds as they are. r²SCAN+rVV10 in our DFT code (PAW, 480 eV, dipole correction) relaxed up to 6 Å on each side of the interface, and the same atoms of each slab alone, for up to three pairs of endings. The values are those of the pair with the highest work of separation less what its two cuts cost in the potential. Band edges are those of the unstrained bulk crystals in HSE06, plus any spin–orbit shift from r²SCAN in VASP, lined up by the atoms' potentials in each slab's middle, and followed to the interface along any field there.", "check_against_measurements": {"summary": "The barriers were compared with published measurements on 249 pairs, whatever face was measured and with a pair's two barriers related by its measured gap, and were 0.45 eV off for electrons and 0.53 for holes (root mean square), with the largest misses on wide gaps. Their differences between two substrates under one metal beat predicting none, though for electrons only narrowly without the gaps of over 5 eV, but those between two metals on one substrate didn't: they were 0.44 eV off against 0.38, though 70% of those measured at 0.2 eV or more had the right sign. The works were compared with those of 62 pairs, mostly from liquid drops on ceramics or glass and then raised by 28% (the median by which the solid metals' calculated surface energies exceed their liquids' measured surface tensions), and were 0.76 J/m² too high on average, most of all on nitrides, SiC and diamond, and their differences were worse than predicting none (1.04 against 0.54 J/m²). The dipole is unchecked. Where two metals' barriers were calculated to differ by 0.65 eV or more, the measured difference was typically a third of that, so a ranking of metals is the calculation's, and may not hold in real contacts. The 25 electron barriers that were calculated at 0.6 eV or less, with 1.5 eV or more for holes, were 0.5 eV too low on average. About a fifth of the library was added after this comparison: most of its magnets, ordered alloys and semimetals, every crystal of over 24 atoms, and those with Pr, Nd or a noble gas. Eleven electron barriers with those metals, seven of them Cr's, were then 0.77 eV off, or 0.43 without Cr on BN, which was 2.2 eV too low. Three more were stopped unfinished.", "properties": {"electron barrier": {"bar": "missed, with an error in a change of substrate of 0.63 eV, against a bar of 0.40 and 1.31 for predicting no change", "least_change_taken_as_resolved": "0.65 eV"}, "hole barrier": {"bar": "missed, with an error in a change of substrate of 0.80 eV, against a bar of 0.40 and 1.71 for predicting no change", "least_change_taken_as_resolved": "0.8 eV"}}, "failed": {"a barrier's change between two metals on one substrate": "an error of 0.44 eV, against a bar of 0.40 and 0.38 for predicting no change", "work of separation": "an error in a change of 1.04 J/m², against a bar of 0.45 and 0.54 for predicting no change"}}, "known_limit": "Against measurements of liquid metals on crystals with a gap, this method's works of separation did worse than predicting no change. They are those of ideal, clean faces, and can be many times the measured ones, above all on diamond, SiC and nitrides. Where a line on other endings gives only their values, their warnings weren't printed. Such an ending may have a field, charge in its bands, next to no gap or rearranged atoms, as about half of those in a test of junctions did. Our DFT code often warns that a k-mesh, which is shifted off Γ, lacks the crystal's symmetry. For 107 bulk crystals with that warning, the HSE06 gaps were within 0.1 eV of VASP's. Its effect on the slabs is untested.", "warnings": ["Nothing tests whether the two crystals would react, or whether this interface could be grown. Other faces, endings or oxygen contents can give very different values."], "caution": "Some of these results are doubtful; see the notes after them.", "substrate": {"formula": "BAs", "space_group": "F-43m", "lattice_lengths_A": [4.78, 4.78, 4.78], "face": "(111)B", "cells_in_the_ending": 4, "outer_planes_before_relaxing": "B, As₄ at 2.1 Å, B₄ at 2.8 Å", "hse06_gap_eV": 1.75, "spin_orbit_coupling_included": true, "bare_ionisation_energy_eV": 5.31, "bare_electron_affinity_eV": 3.56}, "film": {"formula": "ThNi2", "space_group": "P6/mmm", "lattice_lengths_A": [4.066, 4.066, 3.759], "face": "(0001)", "cells_in_the_ending": 1, "outer_planes_before_relaxing": "Ni₂, Th at 1.9 Å", "bare_work_function_eV": 4.84}, "fit": "3 cells of ThNi₂(0001) on 4 of BAs(111)B, with [01-10] along [10-1], in 39.6 Å² and 100 atoms; the film is strained by −4.0% and −4.0% in the plane and +5.2% along its normal", "values": {"electron_barrier_eV": 1.51, "hole_barrier_eV": 0.24, "work_of_separation_J_per_m2": 2.77, "shortest_distance_across_A": 1.99, "interface_dipole_eV": -0.23}, "standard_errors": {"electron_barrier_eV": 0.06, "hole_barrier_eV": 0.06}, "definitions": {"electron_barrier_eV": "The substrate's conduction edge less the Fermi level.", "hole_barrier_eV": "The Fermi level less the substrate's valence edge.", "work_of_separation_J_per_m2": "The energy to part the interface into two relaxed slabs, with the film still strained.", "shortest_distance_across_A": "The shortest distance between an atom of the substrate and one of the film.", "interface_dipole_eV": "How far joining raises the film's levels against the substrate's, from where a common vacuum level puts them.", "standard_errors": "Rough allowances for tied endings, a field in a slab or charge in r²SCAN's bands. They aren't statistical, and leave out the method's own error."}, "search": ["the learned potential PET-MAD, with D3's dispersion, relaxed 32 placings of 4 pairs of endings, and has a work of separation of 3.02 J/m² for this one", "BAs(111)B is made neutral by a partly filled outer plane, and ends, before relaxing and in 4 cells of its face, in B, As₄ at 2.1 Å, B₄ at 2.8 Å", "ThNi₂ ends, before relaxing and in one cell of its face, in Ni₂, Th at 1.9 Å"], "other_endings": ["in the same DFT with ThNi₂ ending in Th, Ni₂ at 1.9 Å, which ranks 0.28 J/m² behind: electron barrier 1.44 eV, hole barrier 0.31 eV, dipole −1.67 eV and work of separation 2.50 J/m²", "in the same DFT with BAs ending in As₃, B₄ at 0.7 Å, As₄ at 2.8 Å and ThNi₂ ending in Th, Ni₂ at 1.9 Å, which ranks 0.44 J/m² behind: electron barrier 0.89 eV, hole barrier 0.86 eV, dipole −1.78 eV and work of separation 2.32 J/m²"], "bonding": "shortest distance across 1.99 Å (Ni–B, the film's atom first); contacts within 1.17 times their covalent radii and 0.7 Å of both atoms' shortest: Ni–B 7.6 per nm² at 1.99 Å, Ni–As 15.2 per nm² at 2.36–2.69 Å, Th–B 2.5 per nm² at 2.61 Å", "structure": {"cell_A": [[6.761, 0.0, 0.0], [-3.38, 5.855, 0.0], [0.0, 0.0, 50.4]], "symbols": "B B B As As As As B B B B As As As As B B B B As As As As B B B B As As As As B B B B As As As As B B B B As As As As B B B B As As As As B B B B As As As As B Th Ni Ni Th Ni Ni Th Ni Ni Th Ni Ni Th Ni Ni Th Ni Ni Th Ni Ni Th Ni Ni Th Ni Ni Th Ni Ni Th Ni Ni Th Ni Ni", "substrate_atoms": 64, "positions_from_the_learned_potential_A": [[0.07, 3.87, 7.5], [1.69, 1.06, 7.5], [3.32, 3.87, 7.5], [3.5, 1.89, 7.64], [1.69, 5.02, 7.64], [-0.11, 1.89, 7.64], [-1.69, 4.88, 7.7], [1.69, 4.89, 9.79], [3.39, 1.95, 9.79], [-1.69, 4.88, 9.85], [-0.0, 1.95, 9.79], [-1.69, 2.93, 10.49], [-0.0, 0.0, 10.49], [1.69, 2.93, 10.48], [3.39, 0.0, 10.49], [0.0, 0.0, 12.55], [-1.69, 2.93, 12.55], [3.38, -0.0, 12.55], [1.69, 2.93, 12.55], [0.0, 3.9, 13.24], [1.69, 0.98, 13.24], [3.38, 3.9, 13.24], [5.07, 0.98, 13.24], [1.69, 0.98, 15.31], [0.0, 3.9, 15.31], [5.07, 0.98, 15.31], [3.38, 3.9, 15.31], [1.69, 4.88, 16.0], [3.38, 1.95, 16.0], [-1.69, 4.88, 16.0], [0.0, 1.95, 16.0], [3.38, 1.95, 18.07], [1.69, 4.88, 18.07], [0.0, 1.95, 18.07], [-1.69, 4.88, 18.07], [0.0, 0.0, 18.76], [-1.69, 2.93, 18.76], [3.38, -0.0, 18.76], [1.69, 2.93, 18.76], [-1.69, 2.93, 20.83], [-0.0, 0.0, 20.83], [1.69, 2.93, 20.83], [3.38, -0.0, 20.83], [1.69, 0.98, 21.52], [0.0, 3.9, 21.52], [5.07, 0.98, 21.52], [3.38, 3.9, 21.52], [-0.01, 3.89, 23.59], [1.7, 0.97, 23.59], [3.38, 3.91, 23.59], [5.07, 0.97, 23.57], [3.39, 1.95, 24.26], [1.68, 4.89, 24.26], [-0.01, 1.93, 24.26], [-1.69, 4.87, 24.3], [1.66, 4.9, 26.32], [3.41, 1.96, 26.32], [-1.69, 4.87, 26.38], [-0.02, 1.91, 26.32], [-1.65, 2.93, 27.1], [3.36, 5.81, 27.1], [1.69, 2.92, 26.9], [3.35, 0.04, 27.1], [1.68, 2.92, 28.92], [1.68, 2.94, 42.9], [0.56, 0.98, 41.22], [-0.57, 2.94, 41.24], [1.67, 2.94, 39.15], [0.55, 0.98, 37.24], [-0.57, 2.93, 37.24], [1.68, 2.93, 35.26], [0.93, 0.41, 33.17], [-0.39, 2.44, 33.36], [1.68, 2.93, 31.53], [-0.07, 0.97, 29.24], [-0.24, 3.28, 29.28], [-1.7, 4.89, 42.9], [3.94, 2.94, 41.22], [2.81, 4.89, 41.24], [-1.71, 4.89, 39.15], [3.93, 2.93, 37.24], [2.81, 4.89, 37.24], [-1.7, 4.89, 35.26], [4.24, 3.55, 33.17], [2.29, 4.97, 33.36], [-1.7, 4.88, 30.8], [4.27, 2.39, 29.24], [2.96, 4.42, 29.26], [5.06, 0.99, 42.9], [0.56, 4.89, 41.22], [2.81, 0.99, 41.24], [5.05, 0.98, 39.15], [0.55, 4.89, 37.24], [2.81, 0.98, 37.24], [5.06, 0.98, 35.26], [-0.13, 4.84, 33.16], [3.14, 1.38, 33.36], [5.07, 0.98, 31.37], [0.87, 5.43, 29.24], [2.35, 1.07, 29.27]], "relaxed_positions_A": [[0.07, 3.87, 7.5], [1.69, 1.06, 7.5], [3.32, 3.87, 7.5], [3.5, 1.89, 7.64], [1.69, 5.02, 7.64], [-0.11, 1.89, 7.64], [-1.69, 4.88, 7.7], [1.69, 4.89, 9.79], [3.39, 1.95, 9.79], [-1.69, 4.88, 9.85], [-0.0, 1.95, 9.79], [-1.69, 2.93, 10.49], [-0.0, 0.0, 10.49], [1.69, 2.93, 10.48], [3.39, 0.0, 10.49], [0.0, 0.0, 12.55], [-1.69, 2.93, 12.55], [3.38, 0.0, 12.55], [1.69, 2.93, 12.55], [0.0, 3.9, 13.24], [1.69, 0.98, 13.24], [3.38, 3.9, 13.24], [5.07, 0.98, 13.24], [1.69, 0.98, 15.31], [0.0, 3.9, 15.31], [5.07, 0.98, 15.31], [3.38, 3.9, 15.31], [1.69, 4.88, 16.0], [3.38, 1.95, 16.0], [-1.69, 4.88, 16.0], [0.0, 1.95, 16.0], [3.38, 1.95, 18.07], [1.69, 4.88, 18.07], [0.0, 1.95, 18.07], [-1.69, 4.88, 18.07], [0.0, 0.0, 18.76], [-1.69, 2.93, 18.76], [3.38, 0.0, 18.76], [1.69, 2.93, 18.76], [-1.69, 2.93, 20.83], [0.0, 0.0, 20.83], [1.69, 2.93, 20.83], [3.38, 0.0, 20.83], [1.69, 0.98, 21.52], [0.0, 3.9, 21.52], [5.07, 0.98, 21.52], [3.38, 3.9, 21.52], [-0.01, 3.9, 23.6], [1.69, 0.97, 23.6], [3.38, 3.91, 23.6], [5.07, 0.98, 23.57], [3.4, 1.95, 24.27], [1.68, 4.89, 24.27], [-0.01, 1.94, 24.27], [-1.69, 4.88, 24.3], [1.67, 4.9, 26.33], [3.41, 1.96, 26.33], [-1.69, 4.88, 26.39], [-0.01, 1.92, 26.33], [-1.65, 2.93, 27.1], [3.36, 5.82, 27.1], [1.69, 2.93, 26.93], [3.36, 0.03, 27.1], [1.69, 2.93, 28.95], [1.68, 2.93, 42.93], [0.56, 0.98, 41.25], [-0.57, 2.93, 41.27], [1.67, 2.93, 39.18], [0.55, 0.97, 37.27], [-0.57, 2.93, 37.27], [1.68, 2.93, 35.29], [0.91, 0.41, 33.17], [-0.38, 2.44, 33.37], [1.68, 2.93, 31.56], [-0.09, 0.95, 29.24], [-0.23, 3.28, 29.36], [-1.7, 4.88, 42.93], [3.94, 2.93, 41.25], [2.81, 4.88, 41.27], [-1.71, 4.88, 39.18], [3.93, 2.93, 37.27], [2.81, 4.88, 37.27], [-1.7, 4.88, 35.29], [4.26, 3.53, 33.17], [2.29, 4.95, 33.37], [-1.7, 4.89, 30.83], [4.29, 2.39, 29.24], [2.95, 4.42, 29.35], [5.06, 0.98, 42.93], [0.56, 4.88, 41.25], [2.81, 0.98, 41.27], [5.05, 0.98, 39.18], [0.55, 4.88, 37.27], [2.81, 0.97, 37.27], [5.06, 0.97, 35.29], [-0.12, 4.86, 33.18], [3.13, 1.39, 33.37], [5.06, 0.98, 31.4], [0.86, 5.45, 29.25], [2.35, 1.09, 29.34]], "largest_force_eV_per_A": 0.019}, "notes_on_the_results": {"warnings": ["The slab of BAs carries a field, by which its levels are put 0.37 eV higher at the interface than in its middle. The values are less sure for that.", "Alone, the slab of BAs has states deep in its gap, as a face that isn't fully reconstructed does. Its bare levels, the dipole and the work may therefore be far from a real surface's."]}, "run_times": ["structure search with the learned potential PET-MAD and D3 (100 atoms): 242 s on 16 vCPUs (AMD EPYC).", "r²SCAN+rVV10 potentials and edges of a bulk crystal in our DFT code (2 atoms): 4 s on 16 vCPUs (AMD EPYC).", "HSE06 band edges of a bulk crystal in our DFT code (2 atoms): 8 s on 16 vCPUs (Intel Xeon).", "r²SCAN+rVV10 relaxation of a slab in our DFT code, 5 runs (64 to 100 atoms): 75 to 1,526 s each on 16 vCPUs (AMD EPYC).", "r²SCAN+rVV10 single point of a slab in our DFT code, 5 runs (64 to 100 atoms): 74 to 388 s each on 16 vCPUs (AMD EPYC, Intel Xeon).", "r²SCAN+rVV10 relaxation of a slab in our DFT code, 2 runs (36 atoms): 169 to 699 s each on 16 vCPUs (AMD EPYC).", "r²SCAN+rVV10 single point of a slab in our DFT code, 2 runs (36 atoms): 152 to 174 s each on 16 vCPUs (AMD EPYC)."]}